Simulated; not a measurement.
{"material": "P6₃/mmc Ti(10-11) on P4mm PbTiO₃(100)", "family": "metals on semiconductors and insulators", "design": {"substrate": "PbTiO3", "film": "Ti", "fit": 1}, "method": "One abrupt interface between two stoichiometric slabs in vacuum, at 0 K, with the film strained to the substrate. Indices are on the axes of each space group's standard setting. Each crystal was relaxed beforehand in r²SCAN+rVV10 in VASP. The learned potential PET-MAD ranked its faces and endings, and with D3 chose the arrangement, and but for magnetic metals and some other magnets set the film's thinning and inner displacements and each slab's far face, which DFT holds as they are. r²SCAN+rVV10 in our DFT code (PAW, 480 eV, dipole correction) relaxed up to 6 Å on each side of the interface, and the same atoms of each slab alone, for up to three pairs of endings. The values are those of the pair with the highest work of separation less the cost of its two cuts, which is the potential's less what the bare slabs gain in DFT. Band edges are those of the unstrained bulk crystals in HSE06, plus any spin–orbit shift from r²SCAN in VASP, lined up by the atoms' potentials in each slab's middle, and followed to the interface along any field there.", "check_against_measurements": {"summary": "The barriers were compared with published measurements on 249 pairs, whatever face was measured and with a pair's two barriers related by its measured gap, and were 0.45 eV off for electrons and 0.53 for holes (root mean square), with the largest misses on wide gaps. Their differences between two substrates under one metal beat predicting none, though for electrons only narrowly without the gaps of over 5 eV, but those between two metals on one substrate didn't: they were 0.44 eV off against 0.38, though 70% of those measured at 0.2 eV or more had the right sign. The works were compared with those of 62 pairs, mostly from liquid drops on ceramics or glass and then raised by 28% (the median by which the solid metals' calculated surface energies exceed their liquids' measured surface tensions), and were 0.76 J/m² too high on average, most of all on nitrides, SiC and diamond, and their differences were worse than predicting none (1.04 against 0.54 J/m²). The dipole is unchecked. Where two metals' barriers were calculated to differ by 0.65 eV or more, the measured difference was typically a third of that, so a ranking of metals is the calculation's, and may not hold in real contacts. The 25 electron barriers that were calculated at 0.6 eV or less, with 1.5 eV or more for holes, were 0.5 eV too low on average. About a fifth of the library was added after this comparison: most of its magnets, ordered alloys and semimetals, every crystal of over 24 atoms, and those with Pr, Nd or a noble gas. Eleven electron barriers with those metals, seven of them Cr's, were then 0.77 eV off, or 0.43 without Cr on BN, which was 2.2 eV too low. Three more were stopped unfinished.", "properties": {"electron barrier": {"bar": "missed, with an error in a change of substrate of 0.63 eV, against a bar of 0.40 and 1.31 for predicting no change", "least_change_taken_as_resolved": "0.65 eV"}, "hole barrier": {"bar": "missed, with an error in a change of substrate of 0.80 eV, against a bar of 0.40 and 1.71 for predicting no change", "least_change_taken_as_resolved": "0.8 eV"}}, "failed": {"a barrier's change between two metals on one substrate": "an error of 0.44 eV, against a bar of 0.40 and 0.38 for predicting no change", "work of separation": "an error in a change of 1.04 J/m², against a bar of 0.45 and 0.54 for predicting no change"}}, "known_limit": "Against measurements of liquid metals on crystals with a gap, this method's works of separation did worse than predicting no change. They are those of ideal, clean faces, and can be many times the measured ones, above all on diamond, SiC and nitrides.", "warnings": ["Nothing tests how far the two crystals would react in time, or whether this interface could be grown. Other faces, endings or oxygen contents can give very different values."], "caution": "Some of these results are doubtful; see the notes after them.", "substrate": {"formula": "PbTiO3", "space_group": "P4mm", "lattice_lengths_A": [3.895, 3.895, 4.133], "face": "(100)", "cells_in_the_ending": 1, "outer_planes_before_relaxing": "TiO₂, PbO at 1.9 Å", "on_the_relaxed_bare_face": "each element's outermost atom lies at a depth of 0.0 Å for O, 0.2 Å for Ti and 1.8 Å for Pb", "hse06_gap_eV": 2.86, "r2scan_rvv10_gap_without_spin_orbit_coupling_eV": 2.0, "spin_orbit_coupling_included": true, "bare_ionisation_energy_eV": 6.13, "bare_electron_affinity_eV": 3.27}, "film": {"formula": "Ti", "space_group": "P6_3/mmc", "lattice_lengths_A": [2.93, 2.93, 4.638], "face": "(10-11)", "cells_in_the_ending": 1, "outer_planes_before_relaxing": "Ti, Ti at 0.4 Å, Ti at 2.2 Å, Ti at 2.6 Å", "note": "The lattice lengths are the unstrained crystal's, and the bare levels the strained film's.", "bare_work_function_eV": 3.91}, "fit": "3 cells of Ti(10-11) on 3 of PbTiO₃(100), with [11-2-3] along [011], in 48.3 Å² and 111 atoms; the film is strained by +3.6% and +0.3% in the plane and −2.2% along its normal", "values": {"electron_barrier_eV": 0.16, "hole_barrier_eV": 2.7, "work_of_separation_J_per_m2": 3.46, "shortest_distance_across_A": 1.96, "interface_dipole_eV": 0.48}, "standard_errors": {"electron_barrier_eV": 0.2, "hole_barrier_eV": 0.2, "interface_dipole_eV": 0.2}, "definitions": {"electron_barrier_eV": "The substrate's conduction edge less the Fermi level.", "hole_barrier_eV": "The Fermi level less the substrate's valence edge.", "work_of_separation_J_per_m2": "The energy to part the interface into two relaxed slabs, with the film still strained.", "shortest_distance_across_A": "The shortest distance between an atom of the substrate and one of the film.", "interface_dipole_eV": "How far joining raises the film's levels against the substrate's, from where a common vacuum level puts them.", "standard_errors": "Rough allowances for tied endings, a field in a slab, charge in r²SCAN's bands or a semimetal's gap on the k-mesh. They aren't statistical, and leave out the method's own error."}, "search": ["the learned potential PET-MAD, with D3's dispersion, relaxed 32 placings of 2 pairs of endings, and has a work of separation of 3.62 J/m² for this one", "PbTiO₃ ends, before relaxing and in one cell of its face, in TiO₂, PbO at 1.9 Å", "Ti ends, before relaxing and in one cell of its face, in Ti, Ti at 0.4 Å, Ti at 2.2 Å, Ti at 2.6 Å"], "other_endings": ["in the same DFT with PbTiO₃ ending in PbO, TiO₂ at 1.9 Å, which ranks 1.36 J/m² behind: electron barrier 0.43 eV, hole barrier 2.43 eV, dipole +1.20 eV and work of separation 2.10 J/m², with a bare ionisation energy of 5.14 eV for PbTiO₃ and Ti–O nearest across (its joined cell's furthest atom, of Ti, moved 0.94 Å; less sure, for charge in r²SCAN's own bands)"], "bonding": "shortest distance across 1.96 Å (Ti–O, the film's atom first); contacts within 1.17 times their covalent radii and 0.7 Å of both atoms' shortest: Ti–O 18.6 per nm² at 1.96–2.20 Å, Ti–Ti 2.1 per nm² at 2.67 Å", "structure": {"cell_A": [[3.895, 4.133, 0.0], [-7.791, 4.133, 0.0], [0.0, 0.0, 44.8]], "symbols": "Pb O Ti O O Pb O Ti O O Pb O Ti O O Pb O Ti O O Pb O Ti O O Pb O Ti O O Pb O Ti O O Pb O Ti O O Pb O Ti O O Pb O Ti O O Pb O Ti O O Pb O Ti O O Pb O Ti O O Pb O Ti O O Pb O Ti O O Ti Ti Ti Ti Ti Ti Ti Ti Ti Ti Ti Ti Ti Ti Ti Ti Ti Ti Ti Ti Ti Ti Ti Ti Ti Ti Ti Ti Ti Ti Ti Ti Ti Ti Ti Ti", "substrate_atoms": 75, "positions_from_the_learned_potential_A": [[-3.89, 3.96, 7.17], [-1.95, 6.71, 7.15], [-1.94, 6.35, 9.0], [-1.95, 4.57, 9.02], [-3.9, 6.71, 9.03], [-3.89, 4.12, 11.03], [-1.95, 6.69, 11.01], [-1.95, 6.36, 12.94], [-1.95, 4.58, 12.94], [-3.9, 6.68, 12.94], [-3.9, 4.15, 14.89], [-1.95, 6.68, 14.89], [-1.95, 6.36, 16.84], [-1.95, 4.58, 16.84], [-3.9, 6.68, 16.84], [-3.9, 4.15, 18.78], [-1.95, 6.68, 18.78], [-1.94, 6.39, 20.74], [-1.92, 4.58, 20.79], [-3.92, 6.66, 20.8], [-3.82, 4.19, 22.58], [-1.96, 6.7, 22.65], [-1.83, 6.48, 24.65], [-1.69, 4.55, 24.71], [-3.99, 6.26, 24.67], [-3.89, 8.09, 7.17], [1.95, 2.58, 7.15], [1.95, 2.21, 9.0], [-5.85, 4.57, 9.02], [-0.0, 2.58, 9.03], [-3.89, 8.25, 11.03], [1.94, 2.56, 11.01], [1.95, 2.23, 12.94], [-5.84, 4.58, 12.94], [0.0, 2.54, 12.94], [0.0, 0.02, 14.89], [1.95, 2.54, 14.89], [1.95, 2.23, 16.84], [-5.84, 4.58, 16.84], [0.0, 2.54, 16.84], [0.0, 0.02, 18.78], [1.95, 2.54, 18.78], [1.92, 2.22, 20.69], [-5.89, 4.57, 20.75], [0.01, 2.59, 20.74], [-3.96, 8.16, 22.63], [1.86, 2.58, 22.72], [-5.9, 6.0, 24.53], [-6.15, 4.23, 24.97], [0.07, 2.37, 25.11], [0.01, 3.96, 7.17], [-1.95, 2.58, 7.15], [-1.94, 2.21, 9.0], [1.94, 4.57, 9.02], [-3.9, 2.58, 9.03], [0.01, 4.12, 11.03], [-1.95, 2.56, 11.01], [-1.95, 2.23, 12.94], [1.95, 4.58, 12.94], [-3.9, 2.54, 12.94], [-0.0, 4.15, 14.89], [-1.95, 2.54, 14.89], [-1.95, 2.23, 16.84], [1.95, 4.58, 16.84], [-3.9, 2.54, 16.84], [-0.0, 4.15, 18.78], [-1.95, 2.54, 18.78], [-1.92, 2.26, 20.72], [1.97, 4.59, 20.79], [-3.87, 2.54, 20.77], [0.08, 4.28, 22.51], [-1.89, 2.53, 22.7], [-1.87, 2.65, 24.65], [1.62, 5.13, 25.58], [-3.85, 2.76, 24.73], [2.68, 4.44, 37.65], [0.18, 2.92, 37.26], [-7.14, 4.81, 35.66], [2.06, 3.32, 35.23], [-0.03, 2.54, 33.45], [1.38, 5.15, 33.07], [1.87, 2.96, 31.27], [-0.59, 1.44, 30.9], [1.19, 4.79, 29.1], [1.37, 1.87, 28.76], [-0.7, 1.2, 26.83], [0.99, 3.52, 26.52], [0.09, 5.82, 37.65], [-2.42, 4.3, 37.26], [-1.95, 2.06, 35.66], [-0.53, 4.7, 35.23], [-2.63, 3.91, 33.45], [-1.22, 6.52, 33.07], [-0.73, 4.34, 31.27], [-3.2, 2.79, 30.92], [-1.46, 6.19, 29.09], [-1.23, 3.16, 28.68], [-3.5, 2.3, 26.78], [-1.91, 4.79, 26.71], [-2.51, 7.2, 37.65], [-5.02, 5.67, 37.26], [-4.55, 3.43, 35.66], [-3.13, 6.08, 35.23], [-5.22, 5.29, 33.45], [-3.81, 7.9, 33.07], [-3.32, 5.72, 31.27], [-5.8, 4.18, 30.91], [-3.99, 7.62, 29.09], [-3.81, 4.51, 28.74], [-5.84, 4.0, 26.96], [-4.16, 6.48, 26.59]], "relaxed_positions_A": [[-3.89, 3.96, 7.17], [-1.95, 6.71, 7.15], [-1.94, 6.35, 9.0], [-1.95, 4.57, 9.02], [-3.9, 6.71, 9.03], [-3.89, 4.12, 11.03], [-1.95, 6.69, 11.01], [-1.95, 6.36, 12.94], [-1.95, 4.58, 12.94], [-3.9, 6.68, 12.94], [-3.9, 4.15, 14.89], [-1.95, 6.68, 14.89], [-1.95, 6.36, 16.84], [-1.95, 4.58, 16.84], [-3.9, 6.68, 16.84], [-3.9, 4.15, 18.78], [-1.95, 6.68, 18.78], [-1.94, 6.39, 20.73], [-1.93, 4.58, 20.79], [-3.93, 6.67, 20.8], [-3.83, 4.15, 22.63], [-1.97, 6.69, 22.66], [-1.85, 6.45, 24.63], [-1.72, 4.54, 24.76], [-4.01, 6.26, 24.68], [-3.89, 8.09, 7.17], [1.95, 2.58, 7.15], [1.95, 2.21, 9.0], [-5.85, 4.57, 9.02], [-0.0, 2.58, 9.03], [-3.89, 8.25, 11.03], [1.94, 2.56, 11.01], [1.95, 2.23, 12.94], [-5.84, 4.58, 12.94], [0.0, 2.54, 12.94], [0.0, 0.02, 14.89], [1.95, 2.54, 14.89], [1.95, 2.23, 16.84], [-5.84, 4.58, 16.84], [0.0, 2.54, 16.84], [0.0, 0.02, 18.78], [1.95, 2.54, 18.78], [1.92, 2.22, 20.7], [-5.89, 4.57, 20.76], [0.01, 2.6, 20.74], [-3.97, 8.14, 22.63], [1.85, 2.59, 22.74], [-5.91, 5.98, 24.53], [-6.1, 4.19, 25.04], [0.06, 2.32, 25.16], [0.01, 3.96, 7.17], [-1.95, 2.58, 7.15], [-1.94, 2.21, 9.0], [1.94, 4.57, 9.02], [-3.9, 2.58, 9.03], [0.01, 4.12, 11.03], [-1.95, 2.56, 11.01], [-1.95, 2.23, 12.94], [1.95, 4.58, 12.94], [-3.9, 2.54, 12.94], [0.0, 4.15, 14.89], [-1.95, 2.54, 14.89], [-1.95, 2.23, 16.84], [1.95, 4.58, 16.84], [-3.9, 2.54, 16.84], [0.0, 4.15, 18.78], [-1.95, 2.54, 18.78], [-1.93, 2.26, 20.73], [1.97, 4.59, 20.81], [-3.88, 2.54, 20.78], [0.03, 4.26, 22.52], [-1.87, 2.58, 22.71], [-1.88, 2.62, 24.69], [1.65, 5.12, 25.68], [-3.85, 2.68, 24.7], [2.75, 4.47, 37.72], [0.24, 2.94, 37.33], [-7.08, 4.83, 35.74], [2.13, 3.35, 35.31], [0.04, 2.56, 33.53], [1.45, 5.17, 33.14], [1.94, 2.99, 31.35], [-0.53, 1.44, 30.97], [1.21, 4.81, 29.18], [1.42, 1.89, 28.84], [-0.65, 1.18, 26.9], [1.02, 3.49, 26.58], [0.15, 5.85, 37.72], [-2.35, 4.32, 37.33], [-1.88, 2.08, 35.74], [-0.47, 4.73, 35.31], [-2.56, 3.94, 33.53], [-1.15, 6.55, 33.14], [-0.66, 4.37, 31.35], [-3.14, 2.82, 31.0], [-1.37, 6.15, 29.14], [-1.23, 3.16, 28.78], [-3.47, 2.33, 26.8], [-1.9, 4.76, 26.75], [-2.44, 7.22, 37.72], [-4.95, 5.7, 37.33], [-4.48, 3.46, 35.74], [-3.06, 6.1, 35.31], [-5.16, 5.32, 33.53], [-3.75, 7.93, 33.14], [-3.26, 5.74, 31.35], [-5.74, 4.19, 30.94], [-3.92, 7.63, 29.09], [-3.77, 4.51, 28.8], [-5.87, 4.0, 27.01], [-4.15, 6.41, 26.62]], "largest_force_eV_per_A": 0.07}, "notes_on_the_results": {"warnings": ["The Fermi level has reached r²SCAN's own conduction band, whose carriers hold it back, so the barriers are less sure. The edges are read just behind the relaxed atoms.", "The joined cell has rearranged, moving an atom of O in PbTiO₃ by 1.2 Å, and another search could end elsewhere."]}, "run_times": ["structure search with the learned potential PET-MAD and D3 (111 atoms): 340 s on 16 vCPUs (AMD EPYC).", "r²SCAN+rVV10 potentials and edges of a bulk crystal in our DFT code (5 atoms): 4 s on 16 vCPUs (AMD EPYC).", "HSE06 band edges of a bulk crystal in our DFT code (5 atoms): 10 s on 16 vCPUs (AMD EPYC).", "r²SCAN+rVV10 relaxation of a slab in our DFT code, 5 runs (36 to 111 atoms): 32 to 655 s each on 16 vCPUs (AMD EPYC).", "r²SCAN+rVV10 single point of a slab in our DFT code, 5 runs (36 to 111 atoms): 18 to 345 s each on 16 vCPUs (AMD EPYC)."]}